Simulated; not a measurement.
{"formula": "Eu3Ta2N6", "space_group": "I4/mmm", "property": "orbital make-up of the electronic states", "method": {"name": "r²SCAN, with Löwdin's projections of the states", "program": "our DFT code", "known_error": "In our tests on 61 crystals, our DFT code and VASP agreed within 0.05 eV on a centre and 1 point on a share nine times in ten, but another choice of orbitals often changes a share by 10 to 60% of itself, and typically moves a centre by 0.1 eV, or by 0.3 for an early metal's d and 0.7 for a metal's p."}, "notes": ["Our DFT code projects the states on free atoms' orbitals, made orthogonal by Löwdin's method, and our own script averages over energy, so counts and shares are approximate.", "A shell's centre is the mean energy of the middle 80% of its filled states, over all its element's atoms, and its marks are the means around their 10% and 90% points. Its count includes its share of the bonds, so a formally empty shell has one too.", "What a shell has below the lowest energy that is counted, as in the 2s bands of N, O and F, is left out, so its count can be short.", "Energies are from the Fermi level, and states are counted down to −12 eV. A shell may have gaps between its marks, so its centre is a mean and needn't be a level. Weight in a distant band can pull a mark far out, and the centre too.", "Densities of states are of both spins, and are converged to about 5%, except beside narrow peaks and in dips. Those at the Fermi level are averaged over about 0.1 eV, so beside a steep edge they take in its tail.", "The rest of the states lies in shells that aren't named, such as most elements' outer s, or in no orbital, as between the atoms. Most metals' empty p shells aren't projected on, so their neighbours' counts and shares take in part of that weight.", "The d shell of Eu is wide enough to take in part of the neighbours' states, so its weight in the filled states and at the Fermi level can be too high.", "These states are calculated without spin–orbit coupling, which would split Eu 4f and Ta 5d.", "The remaining notes are on the crystal's structure and ground state.", "r²SCAN can make the volume of a compound of divalent Eu 5% too small.", "r²SCAN can choose the wrong magnetic order in a metal."], "caution": "The crystal's structure or ground state is in some doubt; see the notes after the results.", "values": {"filled_shells": {"Eu 5d": {"electrons_per_atom": 1.2, "centre_eV": -3.02, "lower_mark_eV": -4.7, "upper_mark_eV": -1.4}, "Eu 4f": {"electrons_per_atom": 6.5, "centre_eV": -0.6, "lower_mark_eV": -1.4, "upper_mark_eV": -0.2}, "Ta 5d": {"electrons_per_atom": 2.7, "centre_eV": -3.97, "lower_mark_eV": -5.1, "upper_mark_eV": -2.4}, "N 2p": {"electrons_per_atom": 4.0, "centre_eV": -2.96, "lower_mark_eV": -4.8, "upper_mark_eV": -1.2}}, "states_at_the_fermi_level_per_eV_per_atom": 0.71, "mean_states_per_eV_per_atom_in_ranges_from_the_fermi_level": {"−1.5 to 0 eV": 1.41, "−0.3 to 0 eV": 1.56, "0 to 0.3 eV": 0.43, "0 to 1.5 eV": 0.15}, "shares_at_the_fermi_level_percent": {"Eu 4f": 81, "N 2p": 15, "Eu 5d": 2, "Ta 5d": 1, "the rest": 1}, "states_at_the_fermi_level_per_eV_per_atom_of_its_element": {"Eu 5d": 0.056, "Eu 4f": 2.09, "Ta 5d": 0.055, "N 2p": 0.19}}, "structure": {"cell": {"a": 3.99, "c": 20.049}, "sites": [["Eu", "2a", 0, 0, 0], ["Eu", "4e", 0, 0, 0.1835], ["Ta", "4e", 0, 0, 0.3986], ["N", "4e", 0, 0, 0.3038], ["N", "8g", 0, 0.5, 0.0799]], "relaxed_in": "r²SCAN", "starting_structure": "a guess, made by putting other elements into another crystal's structure, and relaxing or resizing it with learned potentials"}, "ground_state": {"method": "r²SCAN", "program": "our DFT code", "energy_above_hull_meV_per_atom": 0, "magnetic_order": "ferromagnetic"}, "notes_on_the_results": {"notes": ["Within 1.5 eV of the Fermi level the density of states, per eV and atom and averaged over about 0.1 eV, is highest (2.61) at −0.45 eV. It stays above half of that from −0.78 to −0.08 eV. Within 1.5 eV of the Fermi level it is lowest (0.043) at +0.90 eV.", "The remaining notes are on the crystal's structure and ground state.", "Its Eu has a moment of about 6 μB, which marks it as trivalent, or nearly so. The real trivalent ion has no moment in its ground state, since its orbital moment, which is left out here, cancels its spin. r²SCAN also puts its one empty majority-spin 4f level at or just above the Fermi level, which closes any real gap or makes it far too narrow.", "r²SCAN puts europium's filled 4f states too high, which often closes a gap, and then makes its magnetic order unreliable. In that functional the crystal's electrons nearly fill whole bands, so the real one may well be a semiconductor.", "Spin–orbit coupling takes the ground state's density of states at the Fermi level from 0.71 to 0.87 per eV per atom. So large a change may come from a sharp peak, and is then unreliable."]}, "run_times": {"this_property": ["Our DFT code, r²SCAN single point with density of states (11 atoms, 9×9×9 k-mesh, 17×17×17 k-mesh for the density of states, spin-polarised): 3.3 min on 16 vCPUs (Intel Xeon)."]}}